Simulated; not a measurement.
{"property": "migration barrier, by several methods", "host": "Sc2O3", "host_structure": "bixbyite", "defect": "vacancy of Sc", "charge": -3, "unpaired_electrons": 0, "definition": "One hop of an atom of Sc into the fully charged vacancy, over the shortest distance between two sites of that element (in r²SCAN's perfect crystal, 3.24 Å), counted from the lower of its two ends. It had one elastic band, and no other path or form was sought, so it needn't be the barrier to long-range diffusion. That charge needn't be the stable one.", "in_every_method": "The structures are r²SCAN's, in fixed supercells on the host's r²SCAN lattice, and the other methods' values are at those. A method shares the doubts of those that it builds on. There is no zero-point, thermal or spin–orbit term, and the two functionals have no added dispersion term. The supercells have no spin polarisation. A charged cell has a uniform background, and no correction, which would nearly cancel in a barrier.", "check_against_measurements": "The measured barriers were in cubic halides, LiH, MgO and SrTiO₃, and all but one were under 1 eV, so they say little of other oxides, nitrides or higher charges, whose errors may be several times as large.", "methods": [{"method": "r²SCAN", "program": "dft", "how": "Plane-wave PAW DFT at 520 eV, in 320 sites. The structures were relaxed with Γ alone, and the value is from single points with one mean-value k-point.", "known_error": "It missed 18 measured barriers of vacancies in simple salts and oxides by 0.10 eV on average (at worst 0.34 too low).", "barrier_eV": 2.76, "energies_of_the_band's_images_as_relaxed_eV": [0.0, 0.48, 2.1, 2.4, 2.76, 1.06, 0.23]}, {"method": "HSE06", "program": "dft", "how": "r²SCAN's value, plus the change from r²SCAN to HSE06 in self-consistent single points, in 80 sites at 520 eV with 2×2×2 k-points.", "known_error": "It missed 18 measured barriers of vacancies in simple salts and oxides by 0.12 eV on average (at worst 0.38 too low).", "barrier_eV": 2.76}, {"method": "RPA+ on r²SCAN's orbitals", "program": "dft", "how": "r²SCAN's value, plus the change from r²SCAN to exact exchange with random-phase correlation and a local short-range correction, evaluated once on r²SCAN's orbitals. That is for the whole cell of 80 sites at 500 eV, without the cores' correlation, at the one k-point (½, ½, 0).", "known_error": "It missed 18 measured barriers of vacancies in simple salts and oxides by 0.09 eV on average (at worst 0.33 too low). Another k-point moved its change by up to 0.24 eV in a test with a small gap, and by 0.03 or less in four others.", "barrier_eV": 2.91, "each_run_with_its_scf": ["13.3 minutes on 32 vCPUs, with 19 GiB", "15.2 minutes on 32 vCPUs, with 19 GiB"]}, {"method": "RPA+ on HSE06's orbitals", "program": "dft", "how": "HSE06's value, plus the change from HSE06 to exact exchange with random-phase correlation and a local short-range correction, evaluated once on HSE06's orbitals. That is for the whole cell of 80 sites at 500 eV, without the cores' correlation, at the one k-point (½, ½, 0).", "known_error": "It missed 18 measured barriers of vacancies in simple salts and oxides by 0.09 eV on average (at worst 0.34 too low). Other k-points moved its change by up to 0.05 eV in five hops in Si and Ge.", "barrier_eV": 2.94, "each_run_with_its_scf": ["16.4 minutes on 32 vCPUs, with 21 GiB", "17.2 minutes on 32 vCPUs, with 21 GiB"]}, {"method": "CCSD(T) embedded in RPA+", "program": "dft", "how": "The value in RPA+ on HSE06's orbitals, plus the change when coupled cluster with singles, doubles and perturbative triples replaces it for 64 electrons on and around 1 Sc and 7 O, in the same cell and at the same k-point. It keeps about 8 to 11 virtual natural orbitals for each occupied one, with an MP2 correction for more. The rest of the crystal stays in RPA+.", "known_error": "It missed 18 measured barriers of vacancies in simple salts and oxides by 0.09 eV on average (at worst 0.34 too low). A larger region or more virtual orbitals moved it by up to 0.03 eV in five simple closed-shell hops.", "barrier_eV": 2.97, "each_run_with_its_scf_and_rpa": ["56.1 minutes on 32 vCPUs, with 39 GiB", "49.7 minutes on 32 vCPUs, with 40 GiB"]}], "warnings_in_those_runs": {"correlation_precision": "With these settings, the correlated method runs partly below double precision."}, "structures": {"about": "r²SCAN's places in the smaller cell, in Å, of the atoms near the change, at the minimum and then at the saddle, where like atoms are paired by nearness. A star marks CCSD(T)'s region.", "unit_cell_ang": [[-4.918, 4.918, 4.918], [4.918, -4.918, 4.918], [4.918, 4.918, -4.918]], "supercell_ang": [[0.0, 9.835, 0.0], [9.835, 0.0, 0.0], [0.0, 0.0, -9.835]], "atoms": ["Sc* 0.00 0.00 0.00 → 1.74 1.04 0.01", "O* 0.52 1.29 1.42 → 0.77 1.54 1.53", "O* 0.97 1.01 -1.54 → 1.05 1.08 -1.79", "O* 3.48 0.84 1.14 → 3.40 0.88 1.11", "O* -1.59 1.02 -0.90 → -1.64 1.12 -0.99", "O* -1.54 -1.14 0.95 → -1.64 -1.18 1.03", "O* 0.70 -1.64 -1.27 → 0.84 -1.78 -1.45", "O* 1.16 -1.26 1.41 → 1.27 -1.14 1.41", "O 3.37 -1.11 -0.92 → 3.28 -0.92 -0.91", "Sc 2.06 0.32 2.43 → 2.05 0.27 2.69", "Sc 2.06 -0.39 -2.42 → 2.00 -0.50 -2.58", "O 0.68 3.97 -1.09 → 0.69 3.84 -1.00", "Sc -0.32 2.43 -2.06 → -0.43 2.42 -2.08", "O 3.65 3.52 -1.37 → 3.54 3.41 -1.31", "Sc 2.08 -2.51 0.03 → 2.04 -2.44 0.01"]}, "run_times": ["r²SCAN relaxation of the crystal, in the DFT code (40 atoms): 24 s on 16 vCPUs (AMD EPYC).", "r²SCAN relaxation, in the DFT code, 4 runs (79 to 319 atoms): 14 to 98 s each on 16 vCPUs (AMD EPYC).", "r²SCAN elastic band, in the DFT code, 2 runs (79 to 319 atoms): 52 to 315 s each on 32 vCPUs (AMD EPYC).", "r²SCAN single point, in the DFT code, 4 runs (79 to 319 atoms): 21 to 125 s each on 16 vCPUs (AMD EPYC).", "HSE06 single point, in the DFT code, 2 runs (79 atoms): 80 to 113 s each on 16 vCPUs (AMD EPYC).", "RPA+ single point on r²SCAN's orbitals, in the DFT code, 2 runs (79 atoms): 799 to 911 s each on 32 vCPUs (AMD EPYC).", "RPA+ single point on HSE06's orbitals, in the DFT code, 2 runs (79 atoms): 987 to 1,035 s each on 32 vCPUs (AMD EPYC).", "CCSD(T) within RPA+ single point on HSE06's orbitals, in the DFT code, 2 runs (79 atoms): 2,981 to 3,371 s each on 32 vCPUs (AMD EPYC)."]}